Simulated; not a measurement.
{"material": "amorphous Si₇₉Sc₂₁ oxide", "family": "silicate, aluminate and oxynitride glasses", "design": {"Al": 0, "Mg": 0, "Sr": 0, "La": 0, "Y": 0, "Sc": 21, "Ta": 0, "Ti": 0, "nitrogen": 0}, "nominal_atomic_percent": {"Si": 27.29, "Sc": 7.25, "O": 65.46}, "method": "One small cell of this glass, which a learned potential quenched from the melt. r²SCAN in the DFT code relaxed the atoms without spin, in a cell whose volume the potential had set, and HSE06 was run on the result. A gap lies between a cell's highest filled and lowest empty levels at Γ, so tail and defect states count. The formation energy is from the elements' crystals and O₂ and N₂ molecules, with no correction. The quench is many orders of magnitude faster than any real melt's, and the glass has no hydrogen or pores, so a deposited film may be denser or lighter. This composition may crystallise or unmix when it is really melted.", "check_against_measurements": "None of these values has been checked against measurements.", "atoms_in_the_cell": {"O": 53, "Sc": 6, "Si": 22}, "shows_crystalline_order": false, "formation_energy_ev_per_atom": -3.058, "r2scan_gap_ev": 4.517, "hse06_gap_ev": 5.88, "relaxation": {"converged": true, "steps": 7, "energy_change_ev": -0.134, "largest_force_left_ev_per_angstrom": 0.026}, "structure_from_the_learned_potential": {"cubic_cell_side_angstrom": 10.586, "positions_angstrom": {"O": [[7.384, 7.615, 5.551], [3.605, 2.04, 7.01], [5.896, 2.984, 4.128], [7.073, 9.706, 8.3], [1.814, 0.213, 6.107], [10.123, 5.787, 6.537], [2.015, 6.242, 1.978], [1.317, 2.968, 2.24], [1.867, 3.621, 8.802], [6.616, 5.485, 4.116], [9.311, 4.008, 8.351], [4.885, 8.502, 10.092], [8.545, 6.943, 3.194], [7.561, 0.879, 4.334], [7.959, 3.211, 10.491], [6.138, 7.96, 3.216], [4.195, 4.932, 3.299], [9.16, 7.352, 8.348], [7.729, 5.618, 7.691], [6.253, 4.103, 1.802], [0.276, 5.737, 9.104], [2.345, 1.906, 0.124], [3.766, 1.878, 2.296], [8.419, 1.552, 8.436], [7.768, 8.234, 0.918], [0.637, 8.545, 9.679], [2.149, 0.307, 3.608], [4.872, 0.546, 4.195], [1.257, 6.905, 4.783], [2.684, 6.07, 9.584], [3.872, 9.739, 2.15], [8.66, 10.284, 2.287], [10.434, 2.339, 9.989], [10.188, 0.058, 4.445], [3.305, 4.163, 1.02], [6.355, 10.337, 0.758], [6.127, 4.971, 9.811], [8.074, 5.67, 0.812], [4.507, 6.56, 1.235], [2.051, 5.659, 7.062], [1.561, 1.054, 8.419], [6.09, 1.572, 6.32], [0.843, 2.313, 4.736], [5.548, 3.883, 7.429], [5.452, 1.684, 8.924], [5.514, 6.571, 7.939], [10.341, 4.527, 3.59], [3.765, 10.173, 7.953], [0.813, 8.014, 7.102], [9.638, 9.832, 7.851], [10.183, 7.082, 1.37], [8.767, 10.335, 10.259], [9.486, 2.111, 2.977]], "Sc": [[5.277, 10.312, 9.266], [0.308, 6.319, 3.226], [7.231, 7.765, 7.434], [4.583, 6.654, 9.79], [1.145, 7.001, 0.111], [5.289, 8.61, 1.553]], "Si": [[1.762, 5.183, 8.568], [5.746, 4.371, 3.347], [1.096, 0.689, 4.764], [8.586, 6.994, 1.55], [9.024, 2.776, 9.326], [3.677, 0.434, 3.069], [10.427, 8.484, 8.296], [6.097, 1.487, 4.713], [7.098, 4.426, 0.487], [7.108, 7.048, 4.081], [9.435, 5.618, 8.006], [1.378, 2.223, 9.477], [2.743, 0.669, 7.366], [2.692, 2.719, 1.456], [3.48, 5.507, 1.941], [6.256, 5.118, 8.137], [5.164, 2.267, 7.467], [0.196, 3.016, 3.401], [8.444, 10.547, 8.68], [0.939, 6.612, 6.303], [7.883, 9.901, 0.933], [8.96, 0.68, 3.542]]}}, "structure_relaxed_by_dft": {"cubic_cell_side_angstrom": 10.586, "positions_angstrom": {"O": [[7.387, 7.605, 5.556], [3.61, 2.035, 7.029], [5.888, 2.947, 4.088], [7.039, 9.733, 8.313], [1.868, 0.169, 6.11], [10.099, 5.798, 6.553], [2.035, 6.214, 1.984], [1.336, 2.978, 2.215], [1.854, 3.676, 8.832], [6.641, 5.439, 4.135], [9.273, 4.057, 8.411], [4.972, 8.452, 10.073], [8.557, 6.92, 3.208], [7.584, 0.875, 4.313], [7.96, 3.196, 10.527], [6.131, 7.898, 3.215], [4.209, 4.931, 3.288], [9.102, 7.379, 8.371], [7.707, 5.65, 7.658], [6.232, 4.113, 1.788], [0.256, 5.803, 9.098], [2.367, 1.886, 0.084], [3.769, 1.837, 2.261], [8.427, 1.58, 8.442], [7.798, 8.254, 0.947], [0.574, 8.578, 9.702], [2.182, 0.248, 3.598], [4.905, 0.495, 4.131], [1.218, 6.948, 4.798], [2.643, 6.137, 9.587], [3.87, 9.727, 2.057], [8.702, 10.298, 2.294], [10.434, 2.373, 10.015], [10.224, 0.052, 4.454], [3.329, 4.145, 0.999], [6.345, 10.316, 0.806], [6.128, 4.95, 9.776], [8.028, 5.699, 0.797], [4.51, 6.533, 1.203], [2.028, 5.688, 7.062], [1.494, 1.122, 8.37], [6.067, 1.532, 6.28], [0.928, 2.281, 4.721], [5.581, 3.859, 7.391], [5.504, 1.673, 8.89], [5.489, 6.541, 7.913], [10.425, 4.518, 3.659], [3.709, 10.219, 8.093], [0.775, 8.029, 7.13], [9.604, 9.853, 7.857], [10.184, 7.021, 1.373], [8.745, 10.378, 10.264], [9.53, 2.122, 3.007]], "Sc": [[5.246, 10.354, 9.353], [0.358, 6.283, 3.232], [7.176, 7.773, 7.424], [4.571, 6.654, 9.77], [1.117, 7.044, 0.109], [5.303, 8.567, 1.563]], "Si": [[1.735, 5.234, 8.576], [5.744, 4.353, 3.344], [1.146, 0.661, 4.764], [8.588, 6.996, 1.568], [9.02, 2.791, 9.352], [3.696, 0.393, 3.027], [10.38, 8.506, 8.307], [6.106, 1.452, 4.67], [7.079, 4.431, 0.474], [7.108, 7.005, 4.085], [9.396, 5.655, 8.016], [1.367, 2.259, 9.47], [2.725, 0.687, 7.39], [2.709, 2.704, 1.429], [3.499, 5.484, 1.924], [6.248, 5.104, 8.103], [5.18, 2.247, 7.439], [0.254, 3.005, 3.421], [8.409, 10.568, 8.686], [0.909, 6.632, 6.309], [7.89, 9.917, 0.959], [9.001, 0.69, 3.553]]}}, "run_times": ["a learned potential's quench at 7 K/ps in LAMMPS, 4 melts to a run, 4 runs (400 to 402 atoms): 5,118 to 5,184 s each on 4 vCPUs (AMD EPYC).", "a learned potential's quench of 6 small cells in LAMMPS (81 atoms): 230 s on 4 vCPUs (AMD EPYC).", "r²SCAN relaxation, 6 runs (81 atoms): 18 to 52 s each on 16 vCPUs (AMD EPYC).", "r²SCAN single point, 6 runs (81 atoms): 7 to 10 s each on 16 vCPUs (AMD EPYC, Intel Xeon).", "HSE06 single point, 6 runs (81 atoms): 16 to 27 s each on 16 vCPUs (AMD EPYC, Intel Xeon)."]}